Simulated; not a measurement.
{"formula": "CaP2N4", "space_group": "Cc", "property": "Raman spectrum", "method": {"name": "harmonic modes at Γ, from force constants, Born charges and Raman tensors by perturbation theory in r²SCAN, with Placzek's formula for a powder's areas at 532 nm and 300 K, off resonance", "program": "The DFT code, with our own scripts for the modes, their symmetries and their areas", "known_error": "In our tests on 40 insulators, half of 110 measured Raman lines were met within 1.4%, and nine in ten within 7%; the line of largest area was the one that is measured strongest in 8 of 10 crystals (whose spectra we took from memory), and no efficiency was set against a measured one."}, "notes": ["Strongest means of largest area. Widths aren't calculated, and a narrow line may stand taller.", "Only a few kinds of bond are examined in naming a mode's motion, so it may also stretch others.", "The remaining notes are on the crystal's structure and ground state.", "The gap in r²SCAN is typically 20 to 30% too narrow, by our tests."], "caution": "The crystal's structure or ground state is in some doubt; see the notes after the results.", "structure": {"cell": {"a": 6.896, "b": 11.502, "c": 5.325, "beta": 129.46}, "sites": [["Ca", "4a", 0, 0.1299, 0], ["P", "4a", 0.0099, 0.4793, 0.1313], ["P", "4a", 0.3095, 0.1853, 0.7864], ["N", "4a", 0.0294, 0.2367, 0.591], ["N", "4a", 0.1848, 0.492, 0.0233], ["N", "4a", 0.2685, 0.0626, 0.9044], ["N", "4a", 0.3978, 0.1561, 0.5649]], "relaxed_in": "r²SCAN", "starting_structure": "a guess, made by putting other elements into another crystal's structure, and relaxing or resizing it with learned potentials"}, "values": {"lines_allowed_by_symmetry": 39, "strongest_line_cm-1": 770, "strongest_line_percent_of_area": 21, "strongest_line_efficiency_1e-9_per_cm_per_sr": 69, "total_efficiency_1e-9_per_cm_per_sr": 330, "lines": [{"frequency_cm-1": 119, "symmetry": "A″", "area_percent_of_strongest": 4, "kinetic_energy_and_motion": "Ca 80%"}, {"frequency_cm-1": 133, "symmetry": "A′", "area_percent_of_strongest": 16, "kinetic_energy_and_motion": "N 58%, Ca 27%, P 15%"}, {"frequency_cm-1": 159, "symmetry": "A′", "area_percent_of_strongest": 4, "kinetic_energy_and_motion": "Ca 68%, N 22%"}, {"frequency_cm-1": 194, "symmetry": "A″", "area_percent_of_strongest": 15, "kinetic_energy_and_motion": "Ca 78%, N 15%"}, {"frequency_cm-1": 215, "symmetry": "A′", "area_percent_of_strongest": 11, "kinetic_energy_and_motion": "Ca 70%, N 15%"}, {"frequency_cm-1": 222, "symmetry": "A″", "area_percent_of_strongest": 20, "kinetic_energy_and_motion": "Ca 53%, N 33%"}, {"frequency_cm-1": 246, "symmetry": "A′", "area_percent_of_strongest": 24, "kinetic_energy_and_motion": "Ca 48%, N 34%, P 18%"}, {"frequency_cm-1": 259, "symmetry": "A″", "area_percent_of_strongest": 4, "kinetic_energy_and_motion": "Ca 50%, N 43%"}, {"frequency_cm-1": 285, "symmetry": "A′", "area_percent_of_strongest": 45, "kinetic_energy_and_motion": "N 47%, P 32%, Ca 21%"}, {"frequency_cm-1": 328, "symmetry": "A″", "area_percent_of_strongest": 10, "kinetic_energy_and_motion": "N 87%"}, {"frequency_cm-1": 358, "symmetry": "A″", "area_percent_of_strongest": 3, "kinetic_energy_and_motion": "N 62%, P 31%"}, {"frequency_cm-1": 370, "symmetry": "A′", "area_percent_of_strongest": 4, "kinetic_energy_and_motion": "N 79%, P 18%"}, {"frequency_cm-1": 394, "symmetry": "A′", "area_percent_of_strongest": 24, "kinetic_energy_and_motion": "N 71%, P 27%"}, {"frequency_cm-1": 398, "symmetry": "A′", "area_percent_of_strongest": 43, "kinetic_energy_and_motion": "N 61%, P 34%"}, {"frequency_cm-1": 409, "symmetry": "A″", "area_percent_of_strongest": 10, "kinetic_energy_and_motion": "N 74%, P 25%"}, {"frequency_cm-1": 447, "symmetry": "A″", "area_percent_of_strongest": 2, "kinetic_energy_and_motion": "P 50%, N 48%"}, {"frequency_cm-1": 466, "symmetry": "A′", "area_percent_of_strongest": 3, "kinetic_energy_and_motion": "P 60%, N 39%"}, {"frequency_cm-1": 470, "symmetry": "A″", "area_percent_of_strongest": 2, "kinetic_energy_and_motion": "P 51%, N 49%"}, {"frequency_cm-1": 506, "symmetry": "A′", "area_percent_of_strongest": 11, "kinetic_energy_and_motion": "N 77%, P 20%"}, {"frequency_cm-1": 514, "symmetry": "A′", "area_percent_of_strongest": 7, "kinetic_energy_and_motion": "N 63%, P 37%"}, {"frequency_cm-1": 522, "symmetry": "A″", "area_percent_of_strongest": 4, "kinetic_energy_and_motion": "N 86%"}, {"frequency_cm-1": 566, "symmetry": "A″", "area_percent_of_strongest": "<1", "kinetic_energy_and_motion": "N 78%, P 22%"}, {"frequency_cm-1": 658, "symmetry": "A′", "area_percent_of_strongest": 21, "kinetic_energy_and_motion": "N 58%, P 42%"}, {"frequency_cm-1": 672, "symmetry": "A″", "area_percent_of_strongest": 2, "kinetic_energy_and_motion": "P 54%, N 46%"}, {"frequency_cm-1": 751, "symmetry": "A″", "area_percent_of_strongest": 8, "kinetic_energy_and_motion": "N 54%, P 46%; stretches P–N"}, {"frequency_cm-1": 770, "symmetry": "A′", "area_percent_of_strongest": 100, "kinetic_energy_and_motion": "N 87%; stretches P–N"}, {"frequency_cm-1": 771, "symmetry": "A″", "area_percent_of_strongest": 29, "kinetic_energy_and_motion": "P 64%, N 36%; stretches P–N"}, {"frequency_cm-1": 819, "symmetry": "A″", "area_percent_of_strongest": 5, "kinetic_energy_and_motion": "N 68%, P 32%; stretches P–N"}, {"frequency_cm-1": 819, "symmetry": "A′", "area_percent_of_strongest": 8, "kinetic_energy_and_motion": "N 56%, P 44%; stretches P–N"}, {"frequency_cm-1": 852, "symmetry": "A″", "area_percent_of_strongest": 2, "kinetic_energy_and_motion": "P 57%, N 43%; stretches P–N"}, {"frequency_cm-1": 880, "symmetry": "A″", "area_percent_of_strongest": 4, "kinetic_energy_and_motion": "N 71%, P 29%; stretches P–N"}, {"frequency_cm-1": 901, "symmetry": "A′", "area_percent_of_strongest": 10, "kinetic_energy_and_motion": "N 65%, P 35%; stretches P–N"}, {"frequency_cm-1": 906, "symmetry": "A′", "area_percent_of_strongest": 4, "kinetic_energy_and_motion": "N 69%, P 31%; stretches P–N"}, {"frequency_cm-1": 918, "symmetry": "A′", "area_percent_of_strongest": 6, "kinetic_energy_and_motion": "N 64%, P 36%; stretches P–N"}, {"frequency_cm-1": 1012, "symmetry": "A″", "area_percent_of_strongest": 3, "kinetic_energy_and_motion": "N 84%, P 15%; stretches P–N"}, {"frequency_cm-1": 1049, "symmetry": "A″", "area_percent_of_strongest": 2, "kinetic_energy_and_motion": "N 87%; stretches P–N"}, {"frequency_cm-1": 1071, "symmetry": "A′", "area_percent_of_strongest": 1, "kinetic_energy_and_motion": "N 80%, P 20%; stretches P–N"}, {"frequency_cm-1": 1137, "symmetry": "A′", "area_percent_of_strongest": 2, "kinetic_energy_and_motion": "N 85%, P 15%; stretches P–N"}, {"frequency_cm-1": 1232, "symmetry": "A″", "area_percent_of_strongest": 1, "kinetic_energy_and_motion": "N 91%; stretches P–N"}], "optical_modes_by_where_symmetry_allows_them": {"Raman and infrared": "19A′ + 20A″"}, "mean_electronic_permittivity": 4.17}, "ground_state": {"method": "r²SCAN", "program": "dft", "energy_above_hull_meV_per_atom": 77, "magnetic_order": "none"}, "notes_on_the_results": {"notes": ["A spectrum might not resolve the strongest and the line at 770.8 cm⁻¹. As one line, they would have an efficiency of 89.2 × 10⁻⁹ per cm and steradian, but only vibrations that symmetry makes equal count as one line here.", "In the vibration at 770 cm⁻¹, with the largest move of an atom taken as 0.1 Å, the first-order changes of length include −0.04 to +0.08 Å for P–N (1.61 to 1.67 Å long, and changing most at 1.67) and −0.09 to +0.01 Å for Ca–N (2.34 to 2.76 Å long, and changing most at 2.34).", "For the three strongest lines, the sites with at least 15% of the kinetic energy are: N3 (35%), N4 (29%) and N2 (21%) in the A′ line at 770 cm⁻¹; N1 (23%), P1 (21%) and Ca (21%) in the A′ line at 285 cm⁻¹; N2 (23%), P2 (20%) and N3 (16%) in the A′ line at 398 cm⁻¹. An element's sites are numbered in the structure's order.", "Polar modes are given at their transverse frequencies, with only the Raman area that is scattered within about 15 cm⁻¹ of those. Their longitudinal and oblique waves scatter at other frequencies, up to 1246 cm⁻¹, and are left out of the lines, the total and the shares.", "A separate calculation of its harmonic spectrum, by frozen waves, found no imaginary mode at its own wavevectors.", "The remaining notes are on the crystal's structure and ground state.", "The crystal lies 77 meV per atom above another structure of this formula, one from our own calculations in space group Ama2."]}, "run_times": {"this_property": ["r²SCAN DFPT Γ-point phonons, permittivity and Born charges with their ground state (14 atoms, 60 k-points, further k-points of its own for the field's response): 24 s on 16 vCPUs (AMD EPYC).", "r²SCAN DFPT Raman tensors and χ⁽²⁾ with their ground state (14 atoms, 3×3×3 k-mesh, 4×4×4 k-mesh for the density and further k-points of its own for the field's response): 31 s on 16 vCPUs (AMD EPYC).", "Together these used 15 vCPU-minutes."]}}